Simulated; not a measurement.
{"formula": "La11Au4Al9", "space_group": "Cmmm", "property": "orbital make-up of the electronic states", "method": {"name": "r²SCAN, with Löwdin's projections of the states", "program": "our DFT code", "known_error": "In our tests on 61 crystals, our DFT code and VASP agreed within 0.05 eV on a centre and 1 point on a share nine times in ten, but another choice of orbitals often changes a share by 10 to 60% of itself, and typically moves a centre by 0.1 eV, or by 0.3 for an early metal's d and 0.7 for a metal's p."}, "notes": ["Our DFT code projects the states on free atoms' orbitals, made orthogonal by Löwdin's method, and our own script averages over energy, so counts and shares are approximate.", "A shell's centre is the mean energy of the middle 80% of its filled states, over all its element's atoms, and its marks are the means around their 10% and 90% points. Its count includes its share of the bonds, so a formally empty shell has one too.", "Energies are from the Fermi level, and states are counted down to −12 eV, or −17 for La 5d and Al 3p. A shell may have gaps between its marks, so its centre is a mean and needn't be a level. Weight in a distant band can pull a mark far out, and the centre too.", "Densities of states are of both spins, and are converged to about 5%, except beside narrow peaks and in dips. Those at the Fermi level are averaged over about 0.1 eV, so beside a steep edge they take in its tail.", "The rest of the states lies in shells that aren't named, such as most elements' outer s, or in no orbital, as between the atoms. Most metals' empty p shells aren't projected on, so their neighbours' counts and shares take in part of that weight.", "The d shell of La is wide enough to take in part of the neighbours' states, so its weight in the filled states and at the Fermi level can be too high.", "The f shell of La is empty in the free atom, so its count is mixed in from other states, and its weight in the filled states and at the Fermi level depends much on the projection.", "These states are calculated without spin–orbit coupling, which would split Au 5d."], "values": {"filled_shells": {"La 5d": {"electrons_per_atom": 2.3, "centre_eV": -2.1, "lower_mark_eV": -5.5, "upper_mark_eV": -0.3}, "La 4f": {"electrons_per_atom": 0.2, "centre_eV": -1.42, "lower_mark_eV": -5.0, "upper_mark_eV": -0.2}, "Au 5d": {"electrons_per_atom": 9.4, "centre_eV": -5.36, "lower_mark_eV": -5.9, "upper_mark_eV": -4.6}, "Al 3p": {"electrons_per_atom": 2.0, "centre_eV": -1.68, "lower_mark_eV": -4.6, "upper_mark_eV": -0.4}}, "states_at_the_fermi_level_per_eV_per_atom": 0.56, "mean_states_per_eV_per_atom_in_ranges_from_the_fermi_level": {"−1.5 to 0 eV": 0.71, "−0.3 to 0 eV": 0.59, "0 to 0.3 eV": 0.53, "0 to 1.5 eV": 0.9}, "shares_at_the_fermi_level_percent": {"La 5d": 57, "Al 3p": 22, "La 4f": 8, "Au 5d": 2, "the rest": 11}, "states_at_the_fermi_level_per_eV_per_atom_of_its_element": {"La 5d": 0.7, "La 4f": 0.093, "Au 5d": 0.066, "Al 3p": 0.33}}, "structure": {"cell": {"a": 14.685, "b": 22.237, "c": 3.909}, "sites": [["La", "2a", 0, 0, 0], ["La", "4g", 0.3026, 0, 0], ["La", "4i", 0, 0.1629, 0], ["La", "4i", 0, 0.3702, 0], ["La", "8p", 0.2306, 0.1794, 0], ["Au", "8q", 0.1581, 0.3974, 0.5], ["Al", "2c", 0.5, 0, 0.5], ["Al", "8q", 0.0978, 0.269, 0.5], ["Al", "8q", 0.1484, 0.0704, 0.5]], "relaxed_in": "r²SCAN", "starting_structure": "a guess, made by putting other elements into a known structure and scaling its cell"}, "ground_state": {"method": "r²SCAN", "program": "our DFT code", "energy_above_hull_meV_per_atom": 69, "magnetic_order": "none"}, "notes_on_the_results": {"notes": ["Within 1.5 eV of the Fermi level the density of states, per eV and atom and averaged over about 0.1 eV, is highest (1.46) at the upper end of that range. Within 1.5 eV of the Fermi level it is lowest (0.52) at +0.15 eV."]}, "run_times": {"this_property": ["Our DFT code, r²SCAN single point with density of states (24 atoms, 81 k-points, 612-point k-mesh for the density of states): 70 s on 16 vCPUs (AMD EPYC)."]}}